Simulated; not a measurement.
{"reaction": "GeH3I + HI → GeH2I2 + H2", "what": "Protolysis in the gas: the I of HI takes the place of H on Ge, and that leaves with its H.", "about": "One reaction of two uncharged molecules in the gas. The first is a precursor for atomic layer or chemical vapour deposition, a fragment of one or the product of its earlier exchanges, and the other a co-reactant, etchant, by-product or radical that it may meet. Such reactions run where doses overlap, and are only analogues of those on a surface. The reaction was listed by rule, so the same pair may react faster in another way, and its molecules may never have been made. Each is taken as a monomer, though some, such as BH3 and many of Al's, dimerise. Formulas show which atoms are joined, and no multiple bonds.", "method": {"program": "PySCF 2.15.1, in Gaussian basis sets with density fitting. Elements beyond Kr have scalar-relativistic core potentials, and lighter ones no relativity.", "search": "The learned potential OrbMol-v2 searched each molecule's shapes, conformers and spins. It sought the path from random guesses with the bonds half made, and by drawing the free molecules together, and followed each saddle down on both sides. Isomers of one complex are taken to interconvert freely.", "structures": "The lowest few forms of each molecule and the lowest path's saddles were relaxed in ωB97X-D3(BJ), in def2-TZVP with def2-SVP on C and H. So were that path's intermediates, and the reactants' complex and the deepest one where the potential binds them by over 34 kJ/mol, in one whole spin. That functional also gave the harmonic vibrations (by finite differences), the dipoles, the Mayer bond orders and the Hirshfeld charges, whose free atoms are spherical, spin-restricted Hartree–Fock ones.", "energies": "Single points on those structures in def2-TZVPD, with no counterpoise correction. ωB97M-V is the main method, and each molecule has the spin that is lowest in it. Open shells are unrestricted, and so is a singlet saddle, pair's complex or molecule with a partly filled d shell, where ωB97X-D3(BJ) finds that lower. Those states were tested for stability only in that functional, from which the others start. The d⁰ molecules of Cr, Ru and Os were tested too, unless a doubt says otherwise, but are taken as open shells only where all four functionals prefer that by 8 kJ/mol or more, since exact exchange favours it. Other singlet molecules are restricted and untested. r²SCAN has no exact exchange, and usually puts barriers too low. Spin–orbit coupling is left out, but for the levels of free O, OH and halogen atoms, which are from separate first-order PBE0 runs in our DFT code.", "CCSD(T)": "On restricted Hartree–Fock orbitals with a frozen core, in def2-TZVPP, plus MP2's change on going to def2-QZVPP. It isn't extrapolated to a complete basis. Transition metals' outer s and p shells, and the d shells of Ga to Br and In to I, are correlated in these valence bases with no counterpoise correction, which overbinds their saddles and complexes (by up to 26 kJ/mol, or 39%, in a few tests in MP2).", "thermal_terms": "Ideal gases at 1 bar, of rigid rotors with unscaled harmonic vibrations, each in one conformer. The entropy of modes under about 100 cm⁻¹ is damped by Grimme's formula. All the methods share these terms.", "rates": "Transition-state theory from the free reactants over each saddle, with Eckart's tunnelling. That is in series with their meeting, as hard spheres 5 Å across, and with the products' parting, by detailed balance with such a meeting (or for a single product, with its falling apart at kT/h). They're forward rates, in the limit of high pressure, with any complex in a steady state. An error of 10 kJ/mol changes one eightfold at 300 °C. The shared entropies' error can be tenfold too, and isn't in the spread."}, "known_errors": ["Against measurements on small molecules, ωB97M-V missed three of our five marks. Its reaction enthalpies are off by 7 kJ/mol on average (8%) in 27 cases with no transition metal, which passed, and by 20 (24%) in 14 with one, which missed. Its 16 rates of abstraction are off threefold on average, which passed. Its 12 other rates are off twentyfold, and their changes between like cases by 106%, which missed. The worst are its only two of transition metals: Ti(NMe2)4 with NH3 is ten million times too slow, for no known reason, and Fe(CO)4 with H2, which changes spin, 20,000 times too fast. Its 20 activation energies are off by 7 kJ/mol (42%), which missed. In that order CCSD(T), which lacks that Ti case, is off by 6%, 16%, elevenfold, eightfold and 21%. Four more cases have no calculated rate. Nearly all the rates are of silanes and germanes, and none is of Mo, W, Ru, Rh or Ir, nor of an exchange between centres, a silylation, an addition to an oxo or a transfer of O.", "In 47 random cases with a rate, most of them small, a separate search from other random starts gave one over ten times higher in 1 (2%), by 300,000 times, and over ten times lower in 2.", "DFT refines only the potential's lowest saddle for a stage, unless that fails. "], "molecules": {"GeH3I": {"spin": "singlet", "reacting_bonds": ["Ge–H 1.53 Å, order 0.95"], "charges_e": ["Ge +0.27"], "dipole_D": 1.6, "symmetry_number": 3}, "HI": {"spin": "singlet", "reacting_bonds": ["H–I 1.61 Å, order 0.99"], "dipole_D": 0.51, "symmetry_number": 1}, "GeH2I2": {"spin": "singlet", "reacting_bonds": ["Ge–I 2.48 Å, order 1.06"], "charges_e": ["Ge +0.26"], "dipole_D": 1.24, "symmetry_number": 2}, "H2": {"spin": "singlet", "reacting_bonds": ["H–H 0.76 Å, order 1.00"], "dipole_D": 0.0, "symmetry_number": 2}}, "reaction_enthalpy_at_298_K_kJ_mol": {"ωB97M-V": -60.6, "PW6B95-D3(BJ)": -67.6, "PBE0-D3(BJ)": -65.5, "r²SCAN-D4": -67.0, "CCSD(T)": -62.9, "range": "7.0 kJ/mol, 11% of their mean size", "signs": "agree"}, "of_which_zero_point_kJ_mol": -5.1, "reaction_entropy_at_298_K_J_mol_K": -22.3, "ωB97M-V_reaction_free_energy_at_1_bar_kJ_mol": {"100 °C": -52.1, "200 °C": -49.9, "300 °C": -47.9, "400 °C": -46.0}, "paths": [{"whole_spin": "singlet", "tries": 192, "path": "The lowest found. A lower one may exist.", "stages": [{"saddle_between": "the reactants' complex and the products' complex, by descents in DFT", "imaginary_mode_cm-1": "760i", "enthalpy_over_the_free_reactants_at_298_K_kJ_mol": {"ωB97M-V": 153.5, "PW6B95-D3(BJ)": 138.3, "PBE0-D3(BJ)": 128.1, "r²SCAN-D4": 127.5, "CCSD(T)": 156.6, "range": "29.1 kJ/mol, 21% of their mean size", "signs": "agree"}, "of_which_zero_point_kJ_mol": 3.3, "entropy_at_298_K_J_mol_K": -131.3, "parting": ["Ge–H 1.79 Å, order 0.36", "H–I 2.16 Å, order 0.23"], "forming": ["Ge–I 2.93 Å, order 0.58", "H–H 0.88 Å, order 0.51"], "other_bonds_between_the_two": ["Ge–H 1.89 Å, order 0.23"], "charge_on_the_first_reactants_atoms_e": 0.26, "structure_Å": "Ge 0.00 0.00 0.00; H -1.36 0.48 -0.46; H -0.12 -1.48 1.01; H 1.27 0.77 0.29; I 0.69 -1.65 -1.80; I -0.85 0.94 2.64; H -0.36 -0.90 1.62"}]}], "rates": {"°C": [100, 200, 300, 400], "log10_rate_constant_cm3_per_molecule_and_s": {"ωB97M-V": [-34.6, -30.0, -27.0, -24.8], "PW6B95-D3(BJ)": [-32.5, -28.3, -25.6, -23.6], "PBE0-D3(BJ)": [-31.1, -27.2, -24.6, -22.8], "r²SCAN-D4": [-31.0, -27.1, -24.6, -22.8], "CCSD(T)": [-35.1, -30.3, -27.2, -25.0], "range": [4.1, 3.2, 2.6, 2.2]}, "ωB97M-V_log10_chance_per_collision": [-25.0, -20.5, -17.4, -15.3], "ωB97M-V_limited_at_300_°C_by": "a saddle", "ωB97M-V_tunnelling_factor_at_the_highest_saddle": [1.5, 1.3, 1.2, 1.1]}, "run_times": ["search over shapes, conformers and spins, with the learned potential OrbMol-v2, 4 runs (2 to 5 atoms): 7 to 12 s each on 4 vCPUs (AMD EPYC, Intel Xeon).", "ωB97X-D3(BJ) relaxations and vibrations, and single points in four functionals, in PySCF, 3 runs (2 to 5 atoms): 8 to 99 s each on 4 vCPUs (AMD EPYC).", "ωB97X-D3(BJ) relaxations and vibrations, and single points in four functionals, in PySCF (5 atoms): 132 s on 8 vCPUs (AMD EPYC).", "search for a reaction's path, with the learned potential OrbMol-v2, 2 runs (7 atoms): 119 to 354 s each on 16 vCPUs (AMD EPYC).", "ωB97X-D3(BJ) saddle search and vibrations, and single points in four functionals, in PySCF (7 atoms): 449 s on 8 vCPUs (AMD EPYC).", "CCSD(T) in a triple-zeta basis, and MP2 in that and a quadruple-zeta one, in PySCF, 2 runs (5 to 7 atoms): 158 to 237 s each on 8 vCPUs (AMD EPYC).", "CCSD(T) in a triple-zeta basis, and MP2 in that and a quadruple-zeta one, in PySCF, 3 runs (2 to 5 atoms): 4 to 60 s each on 4 vCPUs (AMD EPYC)."]}